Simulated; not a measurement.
{"material": "Im-3m Ta(100) on P4₂/nmc HfO₂(001)", "family": "metals on semiconductors and insulators", "design": {"substrate": "HfO2 P4_2/nmc", "film": "Ta", "fit": 1}, "method": "One abrupt interface between two stoichiometric slabs in vacuum, at 0 K, with the film strained to the substrate. Indices are on the axes of each space group's standard setting. Each crystal was relaxed beforehand in r²SCAN+rVV10 in VASP. The learned potential PET-MAD ranked its faces and endings, and with D3 chose the arrangement, and but for magnetic metals and some other magnets set the film's thinning and inner displacements and each slab's far face, which DFT holds as they are. r²SCAN+rVV10 in our DFT code (PAW, 480 eV, dipole correction) relaxed up to 6 Å on each side of the interface, and the same atoms of each slab alone, for up to three pairs of endings. The values are those of the pair with the highest work of separation less the cost of its two cuts, which is the potential's less what the bare slabs gain in DFT. Band edges are those of the unstrained bulk crystals in HSE06, plus any spin–orbit shift from r²SCAN in VASP, lined up by the atoms' potentials in each slab's middle, and followed to the interface along any field there.", "check_against_measurements": {"summary": "The barriers were compared with published measurements on 249 pairs, whatever face was measured and with a pair's two barriers related by its measured gap, and were 0.45 eV off for electrons and 0.53 for holes (root mean square), with the largest misses on wide gaps. Their differences between two substrates under one metal beat predicting none, though for electrons only narrowly without the gaps of over 5 eV, but those between two metals on one substrate didn't: they were 0.44 eV off against 0.38, though 70% of those measured at 0.2 eV or more had the right sign. The works were compared with those of 62 pairs, mostly from liquid drops on ceramics or glass and then raised by 28% (the median by which the solid metals' calculated surface energies exceed their liquids' measured surface tensions), and were 0.76 J/m² too high on average, most of all on nitrides, SiC and diamond, and their differences were worse than predicting none (1.04 against 0.54 J/m²). The dipole is unchecked. Where two metals' barriers were calculated to differ by 0.65 eV or more, the measured difference was typically a third of that, so a ranking of metals is the calculation's, and may not hold in real contacts. The 25 electron barriers that were calculated at 0.6 eV or less, with 1.5 eV or more for holes, were 0.5 eV too low on average. About a fifth of the library was added after this comparison: most of its magnets, ordered alloys and semimetals, every crystal of over 24 atoms, and those with Pr, Nd or a noble gas. Eleven electron barriers with those metals, seven of them Cr's, were then 0.77 eV off, or 0.43 without Cr on BN, which was 2.2 eV too low. Three more were stopped unfinished.", "properties": {"electron barrier": {"bar": "missed, with an error in a change of substrate of 0.63 eV, against a bar of 0.40 and 1.31 for predicting no change", "least_change_taken_as_resolved": "0.65 eV"}, "hole barrier": {"bar": "missed, with an error in a change of substrate of 0.80 eV, against a bar of 0.40 and 1.71 for predicting no change", "least_change_taken_as_resolved": "0.8 eV"}}, "failed": {"a barrier's change between two metals on one substrate": "an error of 0.44 eV, against a bar of 0.40 and 0.38 for predicting no change", "work of separation": "an error in a change of 1.04 J/m², against a bar of 0.45 and 0.54 for predicting no change"}}, "known_limit": "Against measurements of liquid metals on crystals with a gap, this method's works of separation did worse than predicting no change. They are those of ideal, clean faces, and can be many times the measured ones, above all on diamond, SiC and nitrides.", "warnings": ["Nothing tests how far the two crystals would react in time, or whether this interface could be grown. Other faces, endings or oxygen contents can give very different values."], "substrate": {"formula": "HfO2", "space_group": "P4_2/nmc", "lattice_lengths_A": [3.564, 3.564, 5.152], "face": "(001)", "cells_in_the_ending": 1, "outer_planes_before_relaxing": "O, Hf at 1.0 Å, O at 2.1 Å, O at 2.6 Å", "on_the_relaxed_bare_face": "each element's outermost atom lies at a depth of 0.0 Å for O and 0.9 Å for Hf", "hse06_gap_eV": 6.3, "r2scan_rvv10_gap_without_spin_orbit_coupling_eV": 5.16, "spin_orbit_coupling_included": true, "bare_ionisation_energy_eV": 9.06, "bare_electron_affinity_eV": 2.75}, "film": {"formula": "Ta", "space_group": "Im-3m", "lattice_lengths_A": [3.294, 3.294, 3.294], "face": "(100)", "cells_in_the_ending": 1, "outer_planes_before_relaxing": "Ta, Ta at 1.6 Å", "note": "The lattice lengths are the unstrained crystal's, and the bare levels the strained film's.", "bare_work_function_eV": 4.26}, "fit": "5 cells of Ta(100) on 4 of HfO₂(001), with [012] along [100], in 50.8 Å² and 119 atoms; the film is strained by −3.2% and −3.2% in the plane and +4.4% along its normal", "values": {"electron_barrier_eV": 1.78, "hole_barrier_eV": 4.53, "work_of_separation_J_per_m2": 2.43, "shortest_distance_across_A": 2.01, "interface_dipole_eV": -0.27}, "standard_errors": {}, "definitions": {"electron_barrier_eV": "The substrate's conduction edge less the Fermi level.", "hole_barrier_eV": "The Fermi level less the substrate's valence edge.", "work_of_separation_J_per_m2": "The energy to part the interface into two relaxed slabs, with the film still strained.", "shortest_distance_across_A": "The shortest distance between an atom of the substrate and one of the film.", "interface_dipole_eV": "How far joining raises the film's levels against the substrate's, from where a common vacuum level puts them."}, "search": ["the learned potential PET-MAD, with D3's dispersion, relaxed 32 placings, and has a work of separation of 2.51 J/m² for this one", "HfO₂ ends, before relaxing and in one cell of its face, in O, Hf at 1.0 Å, O at 2.1 Å, O at 2.6 Å"], "other_endings": [], "bonding": "shortest distance across 2.01 Å (Ta–O, the film's atom first); contacts within 1.17 times their covalent radii and 0.7 Å of both atoms' shortest: Ta–O 11.8 per nm² at 2.01–2.22 Å", "structure": {"cell_A": [[7.128, 0.0, 0.0], [0.0, 7.128, 0.0], [0.0, 0.0, 43.2]], "symbols": "O Hf O O Hf O O Hf O O Hf O O Hf O O Hf O O Hf O O Hf O O Hf O O Hf O O Hf O O Hf O O Hf O O Hf O O Hf O O Hf O O Hf O O Hf O O Hf O O Hf O O Hf O O Hf O O Hf O O Hf O O Hf O O Hf O O Hf O O Hf O Ta Ta Ta Ta Ta Ta Ta Ta Ta Ta Ta Ta Ta Ta Ta Ta Ta Ta Ta Ta Ta Ta Ta Ta Ta Ta Ta Ta Ta Ta Ta Ta Ta Ta Ta", "substrate_atoms": 84, "positions_from_the_learned_potential_A": [[1.76, 0.01, 6.85], [1.76, 1.79, 7.79], [7.11, 1.79, 8.72], [1.76, 0.01, 9.45], [7.1, 0.0, 10.43], [7.12, 1.78, 11.43], [1.78, 0.0, 12.02], [1.78, 1.78, 13.04], [0.0, 1.78, 14.08], [1.78, 0.0, 14.58], [0.0, 0.0, 15.61], [0.0, 1.78, 16.65], [1.78, 0.0, 17.15], [1.78, 1.78, 18.19], [7.12, 1.82, 19.29], [1.75, 0.01, 19.78], [0.02, 7.06, 20.86], [0.17, 1.82, 21.91], [2.08, 0.1, 22.48], [1.65, 1.78, 23.53], [6.95, 1.42, 24.58], [1.76, 3.57, 6.85], [1.76, 5.35, 7.79], [7.11, 5.36, 8.72], [1.76, 3.57, 9.45], [7.1, 3.56, 10.43], [7.12, 5.35, 11.43], [1.78, 3.56, 12.02], [1.78, 5.35, 13.04], [0.0, 5.35, 14.08], [1.78, 3.56, 14.58], [0.0, 3.56, 15.61], [0.0, 5.35, 16.65], [1.78, 3.56, 17.15], [1.78, 5.35, 18.19], [0.02, 5.3, 19.32], [1.82, 3.53, 19.82], [7.1, 3.54, 20.71], [0.45, 5.23, 21.91], [2.3, 3.43, 22.58], [2.4, 5.34, 23.31], [0.78, 5.75, 24.58], [5.32, 0.01, 6.85], [5.32, 1.79, 7.79], [3.54, 1.79, 8.72], [5.33, 0.01, 9.45], [3.54, 0.0, 10.43], [3.56, 1.78, 11.43], [5.35, 0.0, 12.02], [5.35, 1.78, 13.04], [3.56, 1.78, 14.08], [5.35, 0.0, 14.58], [3.56, 0.0, 15.61], [3.56, 1.78, 16.65], [5.35, 0.0, 17.15], [5.35, 1.78, 18.19], [3.57, 1.74, 19.22], [5.41, 7.08, 19.82], [3.54, 7.12, 20.68], [4.08, 1.71, 21.65], [5.82, 6.98, 22.59], [5.36, 1.76, 23.24], [3.6, 1.54, 24.26], [5.32, 3.57, 6.85], [5.32, 5.35, 7.79], [3.54, 5.36, 8.72], [5.33, 3.57, 9.45], [3.54, 3.56, 10.43], [3.56, 5.35, 11.43], [5.35, 3.56, 12.02], [5.35, 5.35, 13.04], [3.56, 5.35, 14.08], [5.35, 3.56, 14.58], [3.56, 3.56, 15.61], [3.56, 5.35, 16.65], [5.35, 3.56, 17.15], [5.35, 5.35, 18.19], [3.56, 5.39, 19.2], [5.34, 3.58, 19.74], [3.59, 3.52, 20.78], [3.66, 5.36, 21.68], [5.59, 3.64, 22.41], [6.12, 5.21, 23.58], [4.21, 5.59, 24.24], [4.56, 5.68, 36.35], [3.85, 3.54, 34.81], [4.57, 5.67, 33.09], [3.86, 3.54, 31.35], [4.55, 5.66, 29.63], [3.84, 3.49, 27.88], [4.44, 5.53, 26.23], [5.99, 2.82, 36.35], [5.28, 0.68, 34.81], [5.99, 2.82, 33.09], [5.28, 0.68, 31.35], [5.99, 2.82, 29.65], [5.3, 0.66, 27.83], [6.24, 2.79, 26.16], [1.71, 4.25, 36.35], [1.0, 2.11, 34.81], [1.71, 4.25, 33.09], [1.0, 2.11, 31.35], [1.7, 4.26, 29.66], [1.03, 2.14, 27.99], [1.48, 4.37, 26.18], [3.14, 1.4, 36.35], [2.43, 6.39, 34.81], [3.14, 1.4, 33.09], [2.43, 6.39, 31.35], [3.18, 1.39, 29.64], [2.43, 6.38, 27.91], [3.14, 1.43, 26.2], [0.29, 7.1, 36.35], [6.7, 4.96, 34.81], [0.29, 7.1, 33.09], [6.71, 4.96, 31.35], [0.29, 7.11, 29.65], [6.67, 5.01, 27.95], [0.45, 0.09, 26.13]], "relaxed_positions_A": [[1.76, 0.01, 6.85], [1.76, 1.79, 7.79], [7.11, 1.79, 8.72], [1.76, 0.01, 9.45], [7.1, 0.0, 10.43], [7.12, 1.78, 11.43], [1.78, 0.0, 12.02], [1.78, 1.78, 13.04], [0.0, 1.78, 14.08], [1.78, 0.0, 14.58], [0.0, 0.0, 15.61], [0.0, 1.78, 16.65], [1.78, 0.0, 17.15], [1.78, 1.78, 18.19], [7.12, 1.9, 19.22], [1.7, 0.02, 19.76], [0.04, 7.01, 21.0], [0.13, 1.82, 21.89], [1.98, 0.09, 22.45], [1.62, 1.78, 23.59], [6.89, 1.28, 24.56], [1.76, 3.57, 6.85], [1.76, 5.35, 7.79], [7.11, 5.36, 8.72], [1.76, 3.57, 9.45], [7.1, 3.56, 10.43], [7.12, 5.35, 11.43], [1.78, 3.56, 12.02], [1.78, 5.35, 13.04], [0.0, 5.35, 14.08], [1.78, 3.56, 14.58], [0.0, 3.56, 15.61], [0.0, 5.35, 16.65], [1.78, 3.56, 17.15], [1.78, 5.35, 18.19], [0.02, 5.23, 19.27], [1.86, 3.52, 19.82], [7.07, 3.52, 20.67], [0.44, 5.15, 21.92], [2.36, 3.39, 22.6], [2.35, 5.31, 23.31], [0.73, 5.78, 24.55], [5.32, 0.01, 6.85], [5.32, 1.79, 7.79], [3.54, 1.79, 8.72], [5.33, 0.01, 9.45], [3.54, 0.0, 10.43], [3.56, 1.78, 11.43], [5.35, 0.0, 12.02], [5.35, 1.78, 13.04], [3.56, 1.78, 14.08], [5.35, 0.0, 14.58], [3.56, 0.0, 15.61], [3.56, 1.78, 16.65], [5.35, 0.0, 17.15], [5.35, 1.78, 18.19], [3.57, 1.68, 19.18], [5.46, 7.07, 19.84], [3.53, 7.1, 20.66], [4.07, 1.65, 21.63], [5.83, 6.92, 22.61], [5.37, 1.76, 23.21], [3.6, 1.54, 24.27], [5.32, 3.57, 6.85], [5.32, 5.35, 7.79], [3.54, 5.36, 8.72], [5.33, 3.57, 9.45], [3.54, 3.56, 10.43], [3.56, 5.35, 11.43], [5.35, 3.56, 12.02], [5.35, 5.35, 13.04], [3.56, 5.35, 14.08], [5.35, 3.56, 14.58], [3.56, 3.56, 15.61], [3.56, 5.35, 16.65], [5.35, 3.56, 17.15], [5.35, 5.35, 18.19], [3.56, 5.47, 19.14], [5.29, 3.58, 19.69], [3.6, 3.49, 20.85], [3.59, 5.36, 21.64], [5.49, 3.64, 22.3], [6.09, 5.08, 23.61], [4.2, 5.55, 24.21], [4.47, 5.64, 36.37], [3.76, 3.5, 34.82], [4.48, 5.64, 33.1], [3.76, 3.5, 31.37], [4.48, 5.61, 29.61], [3.77, 3.47, 27.89], [4.23, 5.6, 26.23], [5.9, 2.79, 36.37], [5.19, 0.65, 34.82], [5.9, 2.79, 33.1], [5.19, 0.65, 31.37], [5.91, 2.8, 29.62], [5.26, 0.65, 27.84], [6.25, 2.73, 26.03], [1.62, 4.22, 36.37], [0.91, 2.08, 34.82], [1.62, 4.22, 33.1], [0.91, 2.08, 31.37], [1.6, 4.22, 29.65], [0.97, 2.13, 27.94], [1.37, 4.36, 26.13], [3.05, 1.37, 36.37], [2.34, 6.36, 34.82], [3.05, 1.37, 33.1], [2.34, 6.36, 31.37], [3.08, 1.39, 29.63], [2.31, 6.34, 27.99], [3.12, 1.27, 26.2], [0.2, 7.07, 36.37], [6.61, 4.93, 34.82], [0.2, 7.07, 33.1], [6.62, 4.93, 31.37], [0.21, 7.09, 29.61], [6.52, 4.97, 27.86], [0.45, 0.07, 26.09]], "largest_force_eV_per_A": 0.069}, "run_times": ["structure search with the learned potential PET-MAD and D3 (119 atoms): 317 s on 16 vCPUs (AMD EPYC).", "r²SCAN+rVV10 potentials and edges of a bulk crystal in our DFT code (6 atoms): 4 s on 16 vCPUs (AMD EPYC).", "HSE06 band edges of a bulk crystal in our DFT code (6 atoms): 7 s on 16 vCPUs (AMD EPYC).", "r²SCAN+rVV10 relaxation of a slab in our DFT code, 3 runs (35 to 119 atoms): 48 to 325 s each on 16 vCPUs (AMD EPYC).", "r²SCAN+rVV10 single point of a slab in our DFT code (119 atoms): 350 s on 60 vCPUs (Intel Xeon).", "r²SCAN+rVV10 single point of a slab in our DFT code (84 atoms): 138 s on 16 vCPUs (AMD EPYC).", "r²SCAN+rVV10 single point of a slab in our DFT code (35 atoms): 109 s on 16 vCPUs (AMD EPYC)."]}